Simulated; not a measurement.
{"title": "Diffusion of Ge through V₂N, as an interstitial", "series": ["Ge in conducting nitrides, between the sites", "Guests in V₂N, between the sites"], "method": "Plane-wave PAW DFT in our DFT code, in a neutral periodic cell of the ideal crystal, of fixed size, at 0 K, with no zero-point energy or spin–orbit coupling. The learned potential PET-MAD-S 1.6 proposed starting structures, and gives none of the values. r²SCAN relaxed them with quicker settings: a 2×2×2 k-mesh, a smearing of 0.2 eV, coarser grids, larger cores for a host's late metals, and plane waves that fade out around 390 eV. r²SCAN's energies are single points at those structures, on a 6×6×6 mesh (interpolated from a coarser one) with that cutoff at 510 eV and a search for lower electronic and magnetic states, and are extrapolated from a smearing of 0.1 eV to none. PBEsol, RPBE and optB86b-vdW gave single points on the coarse mesh, with spin only where r²SCAN has moments and with those structures stretched to each one's own lattice, and take r²SCAN's correction for the mesh.", "search": "The potential found 27 forms and tried 125 paths between them. r²SCAN then made 20 relaxations, screened the saddles that could matter by single points, and made 4 climbing-image elastic bands, from bent starts. No saddle's vibrations were calculated. The search lets the guest push out a host atom that stays near, but adds no other defect to the ideal crystal. This is diffusion through the perfect lattice, while in a real film grain boundaries are often much faster.", "definitions": "The migration barrier is the highest saddle of the lowest path found on which the guest can travel without end, over the defect's lowest form. The highest saddle over the guest's own element is the solution energy plus the barrier. The guest comes from diamond-cubic Ge. A relaxation volume is by how much the defect would swell the crystal at a fixed shape (which the bulk modulus also assumes), and directions are on the conventional cell's three axes.", "known_errors": "Interstitials' barriers in compounds haven't been checked against measurements. In tests, a final mesh 1.6 times as dense moved 9 barriers by 0.01 eV on average (0.4% of their size, and 0.03 eV at most), and 21 vacancies' formation energies by 0.03 eV on average (1.4% of their size, and 0.13 eV at most). Cells of twice the size moved 14 barriers by 0.09 eV on average (3.0% of their size, and 0.39 eV at most), and 12 vacancies' formation energies by 0.07 eV on average (2.3% of their size, and 0.29 eV at most). VASP in our DFT code's place moved 7 barriers by 0.01 eV on average (0.3% of their size, and 0.02 eV at most), and 4 vacancies' formation energies by 0.01 eV on average (0.3% of their size, and 0.02 eV at most). The search can miss a lower path or form. Of 53 routes that a test searched again, twice as hard and with other potentials, 4 ended with a saddle or a resting form over 0.1 eV lower, and 2 with one that much higher, by up to 23% of the barrier. ", "host": {"name": "V₂N", "structure": "ε-Fe₂N type, a hexagonal metal with half its octahedral holes filled", "space_group": "P-31m (162)", "r²SCAN lattice constants, Å": [4.876, 4.876, 4.515], "r²SCAN bulk modulus, GPa": 287, "supercell": "108 sites, at least 10.75 Å from their images", "formation energy, eV per atom": {"r²SCAN": -1.1, "PBEsol": -1.12, "RPBE": -0.85, "optB86b-vdW": -1.1}, "r²SCAN mean Bader charges, e": {"V": 0.89, "N": -1.79}, "r²SCAN chemical potentials, in eV from the pure elements'": {"V-rich": {"V": 0.0, "N": -3.29}, "N-rich": {"V": -1.64, "N": 0.0}}}, "values": {"migration barrier, eV": {"r²SCAN": 2.08, "PBEsol": 1.78, "RPBE": 1.87, "optB86b-vdW": 1.77}, "solution energy, eV": {"r²SCAN": 4.87, "PBEsol": 4.84, "RPBE": 4.77, "optB86b-vdW": 4.7}, "highest saddle over the guest's own element, eV": {"r²SCAN": 6.95, "PBEsol": 6.62, "RPBE": 6.63, "optB86b-vdW": 6.47}, "directions": "That barrier is for travel within the (0 0 1) plane or any equivalent.", "migration barrier in all three dimensions, eV": {"r²SCAN": 2.88, "PBEsol": 2.78, "RPBE": 2.55, "optB86b-vdW": 2.69}, "agreement": "r²SCAN, PBEsol, RPBE and optB86b-vdW put the migration barrier from 1.77 to 2.08 eV, a spread of 15% of r²SCAN's value."}, "rates": {"about": "Each is log₁₀ of a rate in s⁻¹, as ν exp(−E/kT) with that functional's energy. ν is 2.7 THz, the frequency in a sine-shaped well of the limiting hop's r²SCAN height, length and mass. That leaves out the entropy and the number of equivalent hops, which can add two or more decades, and an error of 0.1 eV is 0.75 decades at 400 °C.", "one interstitial's passages over the highest saddle": {"100 °C": {"r²SCAN": -15.7, "PBEsol": -11.5, "RPBE": -12.8, "optB86b-vdW": -11.5}, "400 °C": {"r²SCAN": -3.1, "PBEsol": -0.9, "RPBE": -1.5, "optB86b-vdW": -0.9}, "800 °C": {"r²SCAN": 2.7, "PBEsol": 4.1, "RPBE": 3.7, "optB86b-vdW": 4.1}}}, "the lowest form, in r²SCAN": {"form": "The guest lies off the sites, 0.95 Å from the nearest. Empty or shared site: N (0.9 Å from the guest). An atom of N (3.0 Å from the guest) lies off the sites, 1.96 Å from an atom of V.", "guest's nearest atoms' distances, Å": {"V": [2.26, 2.26, 2.26, 2.58, 2.58, 2.58, 2.86, 2.86, 2.86]}, "guest's Bader charge, e": -1.15, "guest's Bader volume, Å³": 17.3, "guest's moment, μB": 0.0, "relaxation volume, Å³": 18.2, "atoms around the guest (x y z from it, Å)": "V -2.21 -0.26 0.41; V 1.33 -1.78 0.42; V 0.87 2.04 0.41; V 1.64 -0.01 -1.98; V -0.83 -1.42 -1.98; V -0.82 1.43 -1.98; V -0.80 -1.39 2.36; V 1.61 0.01 2.36; V -0.81 1.40 2.36; N 0.00 0.00 -3.05; N 2.57 -1.44 -1.02; N -2.54 -1.50 -1.02; N -0.04 2.95 -1.02; N 0.01 -2.89 1.33; N 2.50 1.45 1.33; N -2.51 1.44 1.33; V -1.63 -2.85 0.19; V 3.28 0.02 0.19; V -1.66 2.84 0.19"}, "the highest saddle, in r²SCAN": {"on a hop in which": "the guest moves 2.82 Å", "guest's nearest atoms' distances, Å": {"V": [2.15, 2.16, 2.44, 2.44, 2.45, 2.45], "N": [2.59, 2.59, 2.74, 2.74, 2.75, 2.75]}, "guest's Bader charge, e": -0.62, "guest's Bader volume, Å³": 14.3, "guest's moment, μB": 0.0, "relaxation volume, Å³": 15.4, "atoms around the guest (x y z from it, Å)": "V -0.68 -1.18 -1.67; V 0.69 1.19 1.66; V -2.03 -0.76 1.12; V 0.36 -2.14 1.12; V -0.36 2.14 -1.13; V 2.03 0.75 -1.13; N 1.30 2.24 0.01; N -1.30 -2.25 -0.02; N -1.22 0.73 2.35; N 1.24 -0.69 2.35; N -1.24 0.69 -2.36; N 1.21 -0.73 -2.36; V -1.98 2.07 1.13; V 2.78 -0.68 1.13; V -2.79 0.67 -1.14; V 1.98 -2.08 -1.14"}, "path": {"about": "Energies here are r²SCAN's with the quicker settings, over form A, which is the lowest with the final ones. These hops can be repeated without end, and each round advances the guest by 2.44 Å along [0 1 0] on average.", "forms": {"A": {"energy, eV": 0.0, "form": "The guest lies off the sites, 0.95 Å from the nearest. Empty or shared site: N (0.9 Å from the guest). An atom of N (3.0 Å from the guest) lies off the sites, 1.96 Å from an atom of V."}, "B": {"energy, eV": 1.15, "form": "The guest lies off the sites, 1.96 Å from the nearest."}}, "hops": [{"from": "B", "to": "B", "in which": "the guest moves 2.82 Å", "top, eV": 2.01}]}, "run_times": ["r²SCAN relaxation of the perfect supercell, in our DFT code (108 atoms): 55 s on 16 vCPUs (AMD EPYC).", "r²SCAN single points at the full cutoff, on the fine mesh with a search for lower electronic states, and on the coarse mesh, in our DFT code (108 atoms): 657 s on 16 vCPUs (AMD EPYC).", "single points in PBEsol, RPBE, optB86b-vdW, in our DFT code (108 atoms): 103 s on 8 vCPUs (AMD EPYC).", "relaxations of a reference crystal or molecule in each functional, in our DFT code, 8 runs (1 to 9 atoms): 8 to 49 s each on 8 vCPUs (AMD EPYC).", "a search for forms and paths with the learned potential PET-MAD-S 1.6, which only proposes structures (109 atoms): 1,988 s on 8 vCPUs (Intel Xeon).", "a stretch of the search for the lowest path, which is many r²SCAN relaxations and elastic bands, in our DFT code (109 atoms): 152 s on one H100.", "r²SCAN single points at the full cutoff, on the fine mesh with a search for lower electronic states, and on the coarse mesh, in our DFT code, 4 runs (109 atoms): 34 to 47 s each on one H100.", "single points in PBEsol, RPBE, optB86b-vdW, in our DFT code (109 atoms): 22 s on one H100."]}